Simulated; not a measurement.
{"material": "C2/c CaAl₄O₇(100) on P2₁2₁2₁ BaGeO₃(001)", "family": "junctions of semiconductors and insulators", "design": {"substrate": "BaGeO3", "film": "CaAl4O7", "fit": 1}, "method": "One abrupt interface between two stoichiometric slabs in vacuum, at 0 K, with the film strained to the substrate. Indices are on the axes of each space group's standard setting. Each crystal was relaxed beforehand in r²SCAN+rVV10 in VASP. The learned potential PET-MAD ranked its faces and endings, and with D3 chose the arrangement, and but for magnetic metals and some other magnets set the film's thinning and inner displacements and each slab's far face, which DFT holds as they are. r²SCAN+rVV10 in our DFT code (PAW, 480 eV, dipole correction) relaxed up to 6 Å on each side of the interface, and the same atoms of each slab alone, for up to three pairs of endings. The values are those of the pair with the highest work of separation less the cost of its two cuts, which is the potential's less what the bare slabs gain in DFT. Band edges are those of the unstrained bulk crystals in HSE06, plus any spin–orbit shift from r²SCAN in VASP, lined up by the atoms' potentials in each slab's middle, and followed to the interface along any field there.", "check_against_measurements": {"summary": "The valence offsets were compared with published measurements on 103 pairs, whatever face was measured, and the conduction offsets on 40, many of them derived from measured gaps. They were 0.91 and 0.93 eV off (root mean square). Half of the valence offsets were within 0.38 eV, but 19 missed by over 1 eV, and the worst by 3.9 eV. Sorted afterwards, those with a face that is said to be made neutral by a partly filled plane, or with a warning of a field, did no better than predicting no change, and those with a gap of over 6 eV were about 1.2 eV off. The work and the dipole are unchecked. About a fifth of the library was added after this comparison: most of its magnets, ordered alloys and semimetals, every crystal of over 24 atoms, and those with Pr, Nd or a noble gas.", "properties": {"valence offset": {"bar": "missed, with a mean error in a change of 0.92 eV, against a bar of 0.35 and 1.76 for predicting no change", "least_change_taken_as_resolved": "0.95 eV"}, "conduction offset": {"bar": "missed, with a mean error in a change of 0.70 eV, against a bar of 0.35 and 1.42 for predicting no change", "least_change_taken_as_resolved": "0.95 eV"}}}, "warnings": ["Nothing tests how far the two crystals would react in time, or whether this interface could be grown. Other faces, endings or oxygen contents can give very different values."], "caution": "Some of these results are doubtful; see the notes after them.", "substrate": {"formula": "BaGeO3", "space_group": "P2_12_12_1", "lattice_lengths_A": [4.594, 5.7, 12.793], "face": "(001)", "cells_in_the_ending": 1, "outer_planes_before_relaxing": "O, Ba at 0.5 Å, GeO at 1.2 Å, O at 1.6 Å", "on_the_relaxed_bare_face": "each element's outermost atom lies at a depth of 0.0 Å for O, 0.4 Å for Ba and 1.1 Å for Ge", "hse06_gap_eV": 5.51, "r2scan_rvv10_gap_without_spin_orbit_coupling_eV": 4.32, "spin_orbit_coupling_included": true, "bare_ionisation_energy_eV": 6.62, "bare_electron_affinity_eV": 1.11}, "film": {"formula": "CaAl4O7", "space_group": "C2/c", "lattice_lengths_A": [12.825, 8.862, 5.441], "face": "(100)", "cells_in_the_ending": 1, "outer_planes_before_relaxing": "CaO, Al₂O₄ at 1.4 Å, Al₂ at 2.0 Å, O₂ at 2.4 Å (the cut goes through a plane of Ca₂O₂, and leaves it partly filled, with CaO)", "on_the_relaxed_bare_face": "each element's outermost atom lies at a depth of 0.0 Å for O, 0.6 Å for Ca and 1.0 Å for Al", "note": "The lattice lengths are the unstrained crystal's, and the bare levels the strained film's.", "hse06_gap_eV": 5.88, "r2scan_rvv10_gap_without_spin_orbit_coupling_eV": 4.73, "spin_orbit_coupling_included": false, "bare_ionisation_energy_eV": 7.67, "bare_electron_affinity_eV": 1.79}, "fit": "1 cell of CaAl₄O₇(100) on 2 of BaGeO₃(001), with [001] along [010], in 52.4 Å² and 132 atoms; the film is strained by +4.8% and +3.7% in the plane and −2.9% along its normal", "values": {"valence_offset_eV": 0.04, "conduction_offset_eV": 0.41, "work_of_separation_J_per_m2": 1.12, "shortest_distance_across_A": 1.82, "interface_dipole_eV": 1.09, "alignment": "between types I and II, as the two valence edges are nearly level"}, "standard_errors": {}, "definitions": {"valence_offset_eV": "The film's valence edge less the substrate's.", "conduction_offset_eV": "The film's conduction edge less the substrate's.", "work_of_separation_J_per_m2": "The energy to part the interface into two relaxed slabs, with the film still strained.", "shortest_distance_across_A": "The shortest distance between an atom of the substrate and one of the film.", "interface_dipole_eV": "How far joining raises the film's levels against the substrate's, from where a common vacuum level puts them."}, "search": ["the learned potential PET-MAD, with D3's dispersion, relaxed 32 placings, and has a work of separation of 1.15 J/m² for this one", "BaGeO₃ ends, before relaxing and in one cell of its face, in O, Ba at 0.5 Å, GeO at 1.2 Å, O at 1.6 Å", "CaAl₄O₇ ends, before relaxing and in one cell of its face, in CaO, Al₂O₄ at 1.4 Å, Al₂ at 2.0 Å, O₂ at 2.4 Å (the cut goes through a plane of Ca₂O₂, and leaves it partly filled, with CaO)"], "other_endings": [], "bonding": "shortest distance across 1.82 Å (Al–O, the film's atom first); contacts within 1.17 times their covalent radii and 0.7 Å of both atoms' shortest: Al–O 1.9 per nm² at 1.82 Å, O–Ge 1.9 per nm² at 1.96 Å, Ca–O 5.7 per nm² at 2.41–2.81 Å, O–Ba 5.7 per nm² at 2.70–3.23 Å, Ca–Ge 1.9 per nm² at 2.88 Å", "structure": {"cell_A": [[0.0, 5.7, 0.0], [-9.187, 0.0, 0.0], [0.0, 0.0, 50.4]], "symbols": "O Ba O Ge O O Ge O Ba O O Ba O Ge O O Ge O Ba O O Ba O Ge O O Ge O Ba O O Ba O Ge O O Ge O Ba O O Ba O Ge O O Ge O Ba O O Ba O Ge O O Ge O Ba O Ca O O O O O Al Al Al Al O O O O Al Al Al Al O O O O Ca Ca O O O O O O Al Al Al Al O O O O Al Al Al Al O O O O Ca Ca O O O O O O Al Al Al Al O O O O Al Al Al Al O O O O Ca O", "substrate_atoms": 60, "positions_from_the_learned_potential_A": [[-3.52, 5.24, 7.6], [-1.29, 1.01, 8.01], [-3.52, 2.3, 8.53], [-3.81, 3.98, 8.72], [-1.01, 4.01, 9.06], [-3.31, 4.43, 10.42], [-1.53, 4.56, 10.69], [-1.24, 0.57, 10.77], [-3.6, 1.8, 11.49], [-1.19, 3.5, 11.99], [-3.42, 0.64, 13.86], [-1.04, 4.67, 14.34], [-3.4, 3.45, 15.0], [-3.11, 1.75, 15.14], [-1.32, 1.65, 15.46], [-3.62, 1.2, 16.79], [-0.81, 1.1, 17.1], [-1.1, 5.1, 17.25], [-3.34, 3.88, 17.91], [-1.13, 2.21, 18.38], [-3.85, 4.83, 20.37], [-1.25, 1.07, 20.7], [-3.41, 2.15, 21.45], [-4.03, 3.75, 21.71], [-0.88, 4.15, 21.55], [-3.24, 4.33, 23.21], [-1.48, 4.35, 23.22], [-1.08, 0.26, 23.73], [-3.39, 1.62, 24.37], [-0.94, 3.12, 24.27], [-8.11, 5.24, 7.6], [-5.88, 1.01, 8.01], [-8.11, 2.3, 8.53], [-8.4, 3.98, 8.72], [-5.61, 4.01, 9.06], [-7.91, 4.43, 10.42], [-6.13, 4.56, 10.69], [-5.83, 0.57, 10.77], [-8.19, 1.8, 11.49], [-5.78, 3.5, 11.99], [-8.02, 0.64, 13.86], [-5.63, 4.67, 14.34], [-7.99, 3.45, 15.0], [-7.7, 1.75, 15.14], [-5.92, 1.65, 15.46], [-8.21, 1.2, 16.79], [-5.4, 1.1, 17.1], [-5.69, 5.1, 17.25], [-7.93, 3.88, 17.91], [-5.72, 2.21, 18.38], [-7.78, 5.02, 20.29], [-5.76, 0.97, 20.75], [-8.11, 2.24, 21.33], [-8.25, 3.95, 21.53], [-5.65, 3.47, 22.42], [-7.88, 4.45, 23.25], [-6.17, 4.51, 23.95], [-5.49, 0.31, 23.39], [-7.97, 1.66, 23.89], [-5.98, 3.07, 25.11], [-8.39, 2.46, 42.13], [-1.23, 3.35, 42.8], [-6.73, 0.93, 41.88], [-6.33, 3.58, 42.02], [-8.67, 4.59, 41.24], [-3.91, 1.77, 41.99], [-1.15, 4.77, 41.62], [-2.35, 2.38, 41.8], [-6.97, 5.02, 41.31], [-5.49, 2.14, 41.48], [-1.26, 0.94, 41.18], [-2.41, 3.87, 40.75], [-6.44, 5.16, 39.61], [-5.67, 2.3, 39.63], [-0.83, 0.96, 39.31], [-2.44, 3.83, 39.02], [-6.7, 1.06, 38.81], [-5.61, 3.87, 38.72], [-8.4, 1.55, 38.96], [-3.97, 4.35, 38.39], [-1.22, 5.08, 38.63], [-1.94, 2.18, 38.63], [-3.47, 0.62, 37.28], [-9.01, 3.48, 37.28], [-5.93, 0.62, 37.28], [-6.54, 3.47, 37.28], [-2.08, 4.81, 35.92], [-1.22, 1.95, 35.92], [-3.99, 2.51, 35.87], [-8.48, 5.37, 35.88], [-5.68, 2.99, 35.82], [-6.8, 0.14, 35.82], [-2.43, 3.15, 35.38], [-0.86, 0.3, 35.39], [-5.77, 4.61, 34.98], [-6.71, 1.77, 34.98], [-2.11, 3.26, 33.62], [-1.17, 0.41, 33.62], [-5.45, 4.72, 33.22], [-7.02, 1.87, 33.21], [-2.2, 4.88, 32.78], [-1.08, 2.03, 32.78], [-3.89, 5.35, 32.72], [-8.58, 2.5, 32.72], [-5.8, 3.06, 32.68], [-6.66, 0.21, 32.68], [-8.06, 4.39, 31.31], [-4.42, 1.55, 31.32], [-1.34, 4.39, 31.31], [-1.94, 1.55, 31.32], [-6.68, 2.88, 30.02], [-5.83, 0.04, 29.99], [-8.59, 0.6, 29.84], [-3.91, 3.44, 29.93], [-1.1, 1.04, 29.85], [-2.21, 3.89, 29.85], [-7.0, 1.25, 29.4], [-5.48, 4.08, 29.48], [-1.23, 2.63, 28.99], [-2.18, 5.52, 29.04], [-6.51, 1.43, 27.65], [-5.87, 4.2, 27.74], [-0.93, 2.65, 27.2], [-2.5, 5.57, 27.27], [-6.73, 3.0, 26.77], [-5.74, 0.04, 26.84], [-8.47, 3.08, 26.71], [-4.05, 0.33, 26.63], [-1.31, 1.03, 26.65], [-1.9, 4.03, 26.73], [-0.04, 4.95, 25.63], [-6.89, 5.43, 25.53]], "relaxed_positions_A": [[-3.52, 5.24, 7.6], [-1.29, 1.01, 8.01], [-3.52, 2.3, 8.53], [-3.81, 3.98, 8.72], [-1.01, 4.01, 9.06], [-3.31, 4.43, 10.42], [-1.53, 4.56, 10.69], [-1.24, 0.57, 10.77], [-3.6, 1.8, 11.49], [-1.19, 3.5, 11.99], [-3.42, 0.64, 13.86], [-1.04, 4.67, 14.34], [-3.4, 3.45, 15.0], [-3.11, 1.75, 15.14], [-1.32, 1.65, 15.46], [-3.62, 1.2, 16.79], [-0.81, 1.1, 17.1], [-1.1, 5.1, 17.25], [-3.34, 3.88, 17.91], [-1.13, 2.21, 18.38], [-3.86, 4.83, 20.37], [-1.26, 1.07, 20.71], [-3.41, 2.16, 21.44], [-4.03, 3.76, 21.71], [-0.88, 4.15, 21.54], [-3.23, 4.34, 23.2], [-1.47, 4.36, 23.21], [-1.07, 0.27, 23.71], [-3.38, 1.64, 24.36], [-0.93, 3.12, 24.26], [-8.11, 5.24, 7.6], [-5.88, 1.01, 8.01], [-8.11, 2.3, 8.53], [-8.4, 3.98, 8.72], [-5.61, 4.01, 9.06], [-7.91, 4.43, 10.42], [-6.13, 4.56, 10.69], [-5.83, 0.57, 10.77], [-8.19, 1.8, 11.49], [-5.78, 3.5, 11.99], [-8.02, 0.64, 13.86], [-5.63, 4.67, 14.34], [-7.99, 3.45, 15.0], [-7.7, 1.75, 15.14], [-5.92, 1.65, 15.46], [-8.21, 1.2, 16.79], [-5.4, 1.1, 17.1], [-5.69, 5.1, 17.25], [-7.93, 3.88, 17.91], [-5.72, 2.21, 18.38], [-7.78, 5.03, 20.28], [-5.76, 0.98, 20.75], [-8.11, 2.24, 21.29], [-8.25, 3.95, 21.52], [-5.64, 3.46, 22.43], [-7.88, 4.45, 23.23], [-6.17, 4.51, 23.95], [-5.48, 0.31, 23.38], [-7.96, 1.66, 23.86], [-5.99, 3.07, 25.11], [-8.39, 2.45, 42.12], [-1.24, 3.34, 42.79], [-6.73, 0.93, 41.88], [-6.34, 3.57, 42.02], [-8.67, 4.58, 41.24], [-3.91, 1.77, 41.98], [-1.15, 4.77, 41.62], [-2.35, 2.37, 41.79], [-6.98, 5.01, 41.3], [-5.49, 2.13, 41.47], [-1.27, 0.93, 41.18], [-2.42, 3.86, 40.75], [-6.44, 5.15, 39.61], [-5.67, 2.3, 39.63], [-0.84, 0.95, 39.31], [-2.45, 3.82, 39.01], [-6.7, 1.05, 38.8], [-5.61, 3.87, 38.71], [-8.4, 1.54, 38.95], [-3.97, 4.34, 38.39], [-1.23, 5.07, 38.63], [-1.94, 2.17, 38.63], [-3.47, 0.61, 37.27], [-9.01, 3.47, 37.28], [-5.94, 0.61, 37.27], [-6.54, 3.47, 37.28], [-2.09, 4.8, 35.92], [-1.22, 1.95, 35.92], [-4.0, 2.51, 35.87], [-8.49, 5.36, 35.87], [-5.68, 2.98, 35.82], [-6.8, 0.14, 35.81], [-2.43, 3.14, 35.38], [-0.87, 0.29, 35.38], [-5.77, 4.6, 34.97], [-6.72, 1.76, 34.97], [-2.11, 3.25, 33.61], [-1.17, 0.4, 33.61], [-5.45, 4.71, 33.21], [-7.02, 1.86, 33.21], [-2.2, 4.88, 32.77], [-1.09, 2.02, 32.77], [-3.89, 5.34, 32.71], [-8.59, 2.49, 32.72], [-5.8, 3.05, 32.67], [-6.66, 0.21, 32.67], [-8.06, 4.38, 31.31], [-4.42, 1.55, 31.31], [-1.34, 4.39, 31.31], [-1.95, 1.54, 31.31], [-6.69, 2.87, 30.01], [-5.83, 0.03, 29.98], [-8.59, 0.58, 29.82], [-3.91, 3.43, 29.93], [-1.11, 1.03, 29.84], [-2.21, 3.88, 29.85], [-7.01, 1.24, 29.4], [-5.48, 4.07, 29.47], [-1.24, 2.63, 28.98], [-2.18, 5.52, 29.03], [-6.51, 1.42, 27.65], [-5.88, 4.2, 27.73], [-0.94, 2.65, 27.2], [-2.51, 5.57, 27.26], [-6.74, 2.99, 26.77], [-5.75, 0.04, 26.83], [-8.48, 3.08, 26.71], [-4.06, 0.32, 26.62], [-1.33, 1.03, 26.65], [-1.9, 4.03, 26.72], [-0.05, 4.96, 25.64], [-6.9, 5.43, 25.52]], "largest_force_eV_per_A": 0.033}, "notes_on_the_results": {"warnings": ["In the slab of CaAl₄O₇, the elements' potentials have shifted from the bulk's by amounts that differ by 0.88 eV, and their mean places its edges.", "CaAl₄O₇'s bare levels, and so the dipole, are those of its partly filled plane, and may be far from a real surface's. So may the line-up, where the crystals hardly bond."]}, "run_times": ["structure search with the learned potential PET-MAD and D3 (132 atoms): 312 s on 16 vCPUs (AMD EPYC).", "r²SCAN+rVV10 potentials and edges of a bulk crystal in our DFT code, 2 runs (20 to 24 atoms): 5 to 19 s each on 16 vCPUs (AMD EPYC).", "HSE06 band edges of a bulk crystal in our DFT code (20 atoms): 12 s on 60 vCPUs (AMD EPYC).", "HSE06 band edges of a bulk crystal in our DFT code (24 atoms): 12 s on 16 vCPUs (AMD EPYC).", "r²SCAN+rVV10 relaxation of a slab in our DFT code, 3 runs (60 to 132 atoms): 62 to 588 s each on 16 vCPUs (AMD EPYC, Intel Xeon).", "r²SCAN+rVV10 single point of a slab in our DFT code, 3 runs (60 to 132 atoms): 19 to 86 s each on 16 vCPUs (AMD EPYC, Intel Xeon)."]}